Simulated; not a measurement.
{"reaction": "La(CF3)Cl2 → LaCl2 + CF3", "what": "Loss of CF3 from dichloro(trifluoromethyl)lanthanum as a radical, in the gas", "ligands": {"CF3": "trifluoromethyl"}, "about": "Each species is calculated as one uncharged molecule in vacuum, in its lowest form found, whatever its form in a real solid, liquid or vapour. Molecules are chosen to fill series, and some have never been made.", "series": ["Loss of CF3 from M(CF3)Cl2 as a radical, in the gas", "Loss of X from LaCl2X as a radical, in the gas", "Loss of CF3 from La(CF3)Z2 as a radical, in the gas"], "method": {"program": "The DFT code, in Gaussian basis sets, with all electrons and scalar relativity (X2C).", "structures": "Shapes, conformers and spins were searched with the learned potential OrbMol-v2. The lowest few of each spin were then relaxed in PBE0-D3(BJ), which also gave the harmonic vibrations. That used x2c-TZVPPall on C and H, and the energies' basis on other atoms."}, "no_result": "No intact minimum of La(CF3)Cl2 was found: in PBE0-D3(BJ) it rearranged as it relaxed, with 1 C–F bond broken.", "run_times": ["search over shapes, conformers and spins, with the learned potential OrbMol-v2, 3 runs (3 to 7 atoms): 11 to 23 s each on 4 vCPUs (AMD EPYC).", "PBE0-D3(BJ) relaxations and vibrations, in the DFT code, 3 runs (3 to 7 atoms): 25 to 786 s each on 4 vCPUs (AMD EPYC).", "single points in four functionals, with PBE0's charges and bond orders, in the DFT code, 2 runs (3 to 4 atoms): 10 to 116 s each on 4 vCPUs (AMD EPYC)."]}